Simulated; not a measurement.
{"series": "Guests on sites of N at the coherent twin boundary through the cations on (1 1 1) in rock-salt TiN", "what_changes": "the guest", "about": "These values are gathered from the members' own records, and the series may have further members that aren't given here. A pair of members is compared in the methods that have both. The methods disagree on it if two put it in opposite orders, each by more than any stated margin, and it's otherwise too close to tell if one is within that margin. Signs are counted likewise. A percentage is null where the mean size is within the margin. Agreement between methods doesn't show that they're right.", "quantities": [{"quantity": "the segregation energy on the site nearest the fault's middle, in eV", "methods_and_checks": ["Each energy is against a site far from the fault, and is negative where the fault binds the guest. r²SCAN relaxed a member in the DFT code, with plane waves and PAW, and any other functional is a single point on that structure, scaled to its own volume but for HSE06 and TASK. These segregation energies haven't been checked against measurements."], "members": [{"member": "a vacancy of N", "r2SCAN": -0.093, "PBEsol": -0.055, "RPBE": -0.062}, {"member": "B on a site of N", "note": "The two farthest sites differ by 0.043 eV, or 143% of the largest energy near the fault, so the reference is that uncertain.", "r2SCAN": -0.011, "PBEsol": -0.003, "RPBE": -0.002}, {"member": "C on a site of N", "note": "The two farthest sites differ by 0.038 eV, or 46% of the largest energy near the fault, so the reference is that uncertain.", "r2SCAN": 0.082, "PBEsol": 0.073, "RPBE": 0.078}, {"member": "O on a site of N", "note": "The two farthest sites differ by 0.080 eV, or 129% of the largest energy near the fault, so the reference is that uncertain.", "r2SCAN": -0.062, "PBEsol": -0.052, "RPBE": -0.035}, {"member": "F on a site of N", "note": "The two farthest sites differ by 0.145 eV, or 274% of the largest energy near the fault, so the reference is that uncertain.", "r2SCAN": -0.053, "PBEsol": -0.002, "RPBE": 0.002}, {"member": "Si on a site of N", "r2SCAN": -0.821, "PBEsol": -0.646, "RPBE": -0.658}, {"member": "Cl on a site of N", "note": "The two farthest sites differ by 0.132 eV, or 75% of the largest energy near the fault, so the reference is that uncertain.", "r2SCAN": -0.175, "PBEsol": -0.128, "RPBE": -0.102}], "agreement": {"margin": 0.01, "all methods": {"on_each_member's_sign": {"agree": 5, "disagree": 0, "too_close_to_tell": 2}, "on_each_pair's_order": {"agree": 18, "disagree": 0, "too_close_to_tell": 3}}, "PBEsol against r2SCAN": {"on_each_member's_sign": {"agree": 5, "disagree": 0, "too_close_to_tell": 2}, "on_each_pair's_order": {"agree": 18, "disagree": 0, "too_close_to_tell": 3}, "mean_difference": 0.0457, "mean_absolute_difference_as_percent_of_the_mean_size": 26.1, "mean_absolute_difference_in_changes_between_members_as_percent_of_their_mean_size": 21.9}, "RPBE against r2SCAN": {"on_each_member's_sign": {"agree": 5, "disagree": 0, "too_close_to_tell": 2}, "on_each_pair's_order": {"agree": 19, "disagree": 0, "too_close_to_tell": 2}, "mean_difference": 0.0506, "mean_absolute_difference_as_percent_of_the_mean_size": 27.9, "mean_absolute_difference_in_changes_between_members_as_percent_of_their_mean_size": 21.4}}}, {"quantity": "the segregation energy on the next site, 3.7 Å from the fault's middle, in eV", "methods_and_checks": ["Each energy is against a site far from the fault, and is negative where the fault binds the guest. r²SCAN relaxed a member in the DFT code, with plane waves and PAW, and any other functional is a single point on that structure, scaled to its own volume but for HSE06 and TASK. These segregation energies haven't been checked against measurements."], "members": [{"member": "a vacancy of N", "r2SCAN": 0.024, "PBEsol": 0.035, "RPBE": 0.023}, {"member": "B on a site of N", "note": "The two farthest sites differ by 0.043 eV, or 143% of the largest energy near the fault, so the reference is that uncertain.", "r2SCAN": -0.03, "PBEsol": -0.036, "RPBE": -0.027}, {"member": "C on a site of N", "note": "The two farthest sites differ by 0.038 eV, or 46% of the largest energy near the fault, so the reference is that uncertain.", "r2SCAN": -0.021, "PBEsol": -0.022, "RPBE": -0.017}, {"member": "O on a site of N", "note": "The two farthest sites differ by 0.080 eV, or 129% of the largest energy near the fault, so the reference is that uncertain.", "r2SCAN": -0.001, "PBEsol": 0.017, "RPBE": -0.003}, {"member": "F on a site of N", "note": "The two farthest sites differ by 0.145 eV, or 274% of the largest energy near the fault, so the reference is that uncertain.", "r2SCAN": -0.041, "PBEsol": -0.005, "RPBE": -0.033}, {"member": "Si on a site of N", "r2SCAN": -0.074, "PBEsol": -0.08, "RPBE": -0.075}, {"member": "Cl on a site of N", "note": "The two farthest sites differ by 0.132 eV, or 75% of the largest energy near the fault, so the reference is that uncertain.", "r2SCAN": -0.035, "PBEsol": -0.014, "RPBE": -0.037}], "agreement": {"margin": 0.01, "all methods": {"on_each_member's_sign": {"agree": 5, "disagree": 0, "too_close_to_tell": 2}, "on_each_pair's_order": {"agree": 15, "disagree": 2, "too_close_to_tell": 4}}, "PBEsol against r2SCAN": {"on_each_member's_sign": {"agree": 5, "disagree": 0, "too_close_to_tell": 2}, "on_each_pair's_order": {"agree": 15, "disagree": 2, "too_close_to_tell": 4}, "mean_difference": 0.0104, "mean_absolute_difference_as_percent_of_the_mean_size": 43.8, "mean_absolute_difference_in_changes_between_members_as_percent_of_their_mean_size": 51.3}, "RPBE against r2SCAN": {"on_each_member's_sign": {"agree": 6, "disagree": 0, "too_close_to_tell": 1}, "on_each_pair's_order": {"agree": 17, "disagree": 0, "too_close_to_tell": 4}, "mean_difference": 0.00129, "mean_absolute_difference_as_percent_of_the_mean_size": 9.3, "mean_absolute_difference_in_changes_between_members_as_percent_of_their_mean_size": 11.9}}}]}